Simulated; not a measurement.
{"formula": "CuCo4AlSe8", "space_group": "F-43m", "property": "lattice thermal conductivity", "of": {"temperature_K": 300}, "method": {"name": "the phonons' Boltzmann equation with three-phonon, four-phonon and isotope scattering, and wave-like tunnelling between branches, on forces from r²SCAN", "program": "The DFT code, phono3py 4.13 and FourPhonon 1.3, with our own scripts for the force constants", "known_error": "In our test of r²SCAN near 300 K on 44 crystals that are bonded in three dimensions, it lay typically 13% above single crystals' measured values and 50% above polycrystals', and one in ten was off by a factor of 2."}, "notes": ["The conductivity is a mean over directions, for the perfect lattice as it is at 0 K, whether or not that survives to this temperature.", "The force constants were fitted to the forces in 56 randomly displaced supercells, with Born charges found by perturbation theory with r²SCAN.", "The strongest bonds set the cubic forces' share, which says little of a loosely held atom.", "The carriers' medians are weighted by the heat that each mode carries, and that of the free path needn't be the product of the other two. These medians follow whichever modes still carry the heat, so more scattering can raise them.", "Branches are counted from the lowest at each wavevector.", "The phonons' mesh has 729 wavevectors, and a listed mode's share of the heat is that of all its equivalent wavevectors together. The modes nearest Γ also stand for the longer waves that the mesh misses, so their shares, and those of the lowest frequencies, depend on the mesh.", "Tunnelling between branches is in the conductivity, and is left out of the shares of the heat and of the medians.", "The crystal is taken as perfectly ordered, and any mixing of its elements on one kind of site, as in a solid solution, would usually lower the conductivity, and greatly if their masses differ widely.", "An element's sites are numbered in the order in which the structure lists them.", "Wavevectors q are in the reciprocal axes of the conventional cell.", "The remaining notes are on the crystal's structure and ground state.", "r²SCAN puts Cu's and Ag's filled d levels too high, so such a compound's gap is typically 0.6 to 1.1 eV too narrow, and can close."], "values": {"conductivity_W_per_m_K": 11, "isotopically_pure_conductivity_W_per_m_K": 11, "conductivity_in_100_nm_grains_W_per_m_K": 5.1, "frequency_below_which_heat_is_carried_in_100_nm_grains_cm-1": {"50%": 65, "90%": 139}, "percent_of_heat_by_the_lowest_three_branches_in_100_nm_grains": 81, "lattice_thermal_diffusivity_mm2_per_s": 5.4, "isochoric_heat_capacity_MJ_per_m3_K": 2.08, "heat_carriers": {"median_free_path_nm": 110, "median_speed_km_per_s": 2.7, "median_lifetime_ps": 43, "percent_of_heat_capacity_that_carries_half_the_heat": 1.0}, "frequency_below_which_heat_is_carried_cm-1": {"50%": 49, "90%": 94}, "percent_of_heat_by_frequency_cm-1": {"0 to 20": 10, "20 to 40": 27, "40 to 60": 24, "60 to 80": 26, "80 to 100": 5, "100 to 120": 2, "120 to 140": 2, "over 140": 4}, "percent_of_heat_by_branch": {"1": 34, "2": 36, "3": 20, "4": 1, "5": 1, "6": 0, "7 to 42": 7}, "modes_that_carry_the_most_heat": [{"branch": 3, "at": "q = (1/9, 1/9, 1/9)", "equivalent_wavevectors": 8, "frequency_cm-1": 34, "speed_km_per_s": 5.2, "lifetime_ps": 77, "percent_of_heat": 6.1}, {"branch": 1, "at": "q = (1/9, 1/9, 1/9)", "equivalent_wavevectors": 8, "frequency_cm-1": 17, "speed_km_per_s": 2.7, "lifetime_ps": 240, "percent_of_heat": 4.8}, {"branch": 2, "at": "q = (1/9, 1/9, 1/9)", "equivalent_wavevectors": 8, "frequency_cm-1": 17, "speed_km_per_s": 2.7, "lifetime_ps": 240, "percent_of_heat": 4.8}, {"branch": 2, "at": "q = (2/9, 0, 0)", "equivalent_wavevectors": 6, "frequency_cm-1": 22, "speed_km_per_s": 3.0, "lifetime_ps": 240, "percent_of_heat": 4.3}, {"branch": 1, "at": "q = (2/9, 0, 0)", "equivalent_wavevectors": 6, "frequency_cm-1": 22, "speed_km_per_s": 3.0, "lifetime_ps": 240, "percent_of_heat": 4.3}, {"branch": 3, "at": "q = (1/3, 1/9, 1/9)", "equivalent_wavevectors": 24, "frequency_cm-1": 61, "speed_km_per_s": 4.6, "lifetime_ps": 21, "percent_of_heat": 2.7}, {"branch": 3, "at": "q = (2/9, 2/9, 0)", "equivalent_wavevectors": 12, "frequency_cm-1": 53, "speed_km_per_s": 4.8, "lifetime_ps": 34, "percent_of_heat": 2.6}, {"branch": 2, "at": "q = (1/3, 1/9, 1/9)", "equivalent_wavevectors": 24, "frequency_cm-1": 35, "speed_km_per_s": 2.7, "lifetime_ps": 55, "percent_of_heat": 2.5}], "heat_capacity_weighted_anharmonic_linewidth_percent_of_frequency": 0.66, "cubic_forces_at_classical_thermal_displacements_percent_of_harmonic": 15, "four_phonon_percent_of_heat_carrying_phonons_scattering": 4, "tunnelling_percent_of_conductivity": 2}, "structure": {"cell": {"a": 10.072}, "sites": [["Cu", "4a", 0, 0, 0], ["Co", "16e", 0.6278, 0.6278, 0.6278], ["Al", "4c", 0.25, 0.25, 0.25], ["Se", "16e", 0.3876, 0.3876, 0.3876], ["Se", "16e", 0.8614, 0.8614, 0.8614]], "relaxed_in": "r²SCAN", "starting_structure": "a guess, made by putting other elements into a structure that a learned potential had relaxed, and scaling its cell"}, "ground_state": {"method": "r²SCAN", "program": "dft", "energy_above_hull_meV_per_atom": 16, "magnetic_order": "none"}, "notes_on_the_results": {"notes": ["The conductivity would be 4% higher without four-phonon scattering, and unchanged in the relaxation-time approximation.", "Our own correction for the longest sound waves, which phono3py's mesh samples poorly, gives 13% of the conductivity.", "The grains' walls are taken to scatter every phonon. The conductivity in grains includes 0.16 W/(m K) of tunnelling, which was calculated again with the walls' scattering added to the modes' widths.", "By the fitted force constants, the lowest optical mode at Γ is 111 cm⁻¹, with 64% of its kinetic energy on Cu and 32% on Se (17% on Se1 and 15% on Se2); and the lowest mode of the waves that double the cell, at L, is 61 cm⁻¹, moving the atoms mostly across the wavevector, with 68% of its kinetic energy on Se (37% on Se2 and 31% on Se1) and 24% on Co. A mode can be low because its atoms are heavy, so these shares needn't show which atom is held most loosely.", "A separate calculation of its harmonic spectrum, by frozen waves, found no imaginary mode at its own wavevectors."]}, "run_times": {"this_property": ["Drawing of randomly displaced supercells: 1 s on 4 vCPUs (AMD EPYC).", "r²SCAN single point, 60 runs: from 11 s (42 atoms, 9 k-points) to 89 s (70 atoms, 6 k-points) on 16 vCPUs, summing to 28 min.", "r²SCAN DFPT permittivity and Born charges with their ground state (14 atoms, 5×5×5 k-mesh, further k-points of its own for the field's response): 26 s on 16 vCPUs (AMD EPYC).", "phono3py and FourPhonon, phonon Boltzmann transport with three-phonon scattering and randomly sampled four-phonon processes, after a fit of force constants to given forces (14 atoms, 729 three-phonon q-points): 71 s on 16 vCPUs (Intel Xeon).", "Together these used 8.0 vCPU-hours."]}}